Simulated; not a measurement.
{"series": "Pairs of a vacancy of O with a defect on a site of Si in zircon-type HfSiO4, at the charge +1", "what_changes": "the partner", "about": "These values are gathered from the members' own records, and the series may have further members that aren't given here. A pair of members is compared in the methods that have both. The methods disagree on it if two put it in opposite orders, each by more than any stated margin, and it's otherwise too close to tell if one is within that margin. Signs are counted likewise. A percentage is null where the mean size is within the margin. Agreement between methods doesn't show that they're right.", "quantities": [{"quantity": "the relaxation volume with the Fermi level tied to the conduction band's edge, in Å³", "methods_and_checks": ["Plane-wave PAW DFT, from supercells' stresses, with each method on its own lattice. Against measurements, and as a share of their mean size, HSE06 missed the volumes of 12 dopants in Si, Ge, GaAs and diamond by 20% on average, the pressure shifts of 16 levels in Si, Ge, GaAs and InP by 19%, and the traceless dipoles of 6 defects in Si and diamond by 26%, with every clear sign right. Most of those levels' shifts are largely the band's own. No other host was checked, and so no oxide or nitride."], "members": [{"member": "Al on a site of Si", "HSE06": 7.3, "DD-r²SCAN": 7.1, "r²SCAN": 7.1}, {"member": "B on a site of Si", "HSE06": -0.8, "DD-r²SCAN": -0.9, "r²SCAN": -1.0, "HSEsol": -1.2}, {"member": "P on a site of Si", "HSE06": 0.1, "DD-r²SCAN": 0.0, "r²SCAN": 0.1}], "agreement": {"margin": 0.7, "all methods": {"on_each_member's_sign": {"agree": 2, "disagree": 0, "too_close_to_tell": 1}, "on_each_pair's_order": {"agree": 3, "disagree": 0}}, "DD-r²SCAN against HSE06": {"on_each_member's_sign": {"agree": 2, "disagree": 0, "too_close_to_tell": 1}, "on_each_pair's_order": {"agree": 3, "disagree": 0}, "mean_difference": -0.133, "mean_absolute_difference_as_percent_of_the_mean_size": 4.9, "mean_absolute_difference_in_changes_between_members_as_percent_of_their_mean_size": 1.2}, "r²SCAN against HSE06": {"on_each_member's_sign": {"agree": 2, "disagree": 0, "too_close_to_tell": 1}, "on_each_pair's_order": {"agree": 3, "disagree": 0}, "mean_difference": -0.133, "mean_absolute_difference_as_percent_of_the_mean_size": 4.9, "mean_absolute_difference_in_changes_between_members_as_percent_of_their_mean_size": 2.5}}}]}